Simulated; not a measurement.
{"film": "amorphous In–Ga–Zn oxide (In:Ga:Zn = 4:1:1)", "defect": "one F in place of an O", "series": "F atoms in place of O in amorphous In–Ga–Zn oxide (In:Ga:Zn = 4:1:1), from site to site", "method": "Plane-wave PAW DFT in our DFT code, at the one k-point (¼, ¼, ¼) and at the film's own fixed lattice. r²SCAN found the structures, with the middle of a smooth cutoff at 330 eV in the searches and then at 540 eV. HSE06, DD-PBE0 and HISS are single points at those structures, at 510 eV. DD-PBE0 has 1/ε∞ = 0.257 of exact exchange, by the film's calculated ε∞, and HISS is a double range-separated hybrid. An even number of electrons was relaxed without spin, and then tested for a lower magnetic state in r²SCAN, but not in the hybrids. \"HSE06, relaxed\" is no single point, but has each structure converged again in HSE06. At each charge DFT relaxed starting structures about the site. Where a first round of those gave a form of the wanted sort, with an even number of electrons, a learned potential proposed more. The lowest form of that sort was taken, which needn't be the lowest in the cell. Where hops were searched, it then settled, step by step, into any lower minimum that it reaches with its charge kept, either over less than 0.2 eV or, if that minimum is no hop away, by a way no higher than its lowest hop. The film wasn't annealed about it. At +1 it's the ion F⁻ at the chosen O's site, or within 2.5 Å of it. At −1, r²SCAN searched for a form that traps two further electrons on metals, of which one lies within 4.2 Å of that site or of the ion. Where there is none, or the level (+1/−1) lies over the conduction edge, it's a shallow donor as far as this search shows, and any such trap is at most metastable. Its starts had the ion at or beside its site, so that form and level are for an ion that has had no time to diffuse away. Parting into a neutral vacancy and a distant ion is often lower, and is estimated apart, where both were calculated. That adds the vacancy's formation energy to that of the added ion that is its cell's lowest in r²SCAN, with no interaction or barrier. Charge 0 wasn't searched, since all three traps of one electron that we tested gave it to the band in a larger cell. A hop moves the defect by over 1.5 Å, or changes which anions are bonded to each other. It keeps its charge all the way, and in r²SCAN has a barrier back of at least 0.15 eV. Ways on which the charge leaves for a band weren't aimed at, and don't count. A move of under 2.5 Å counts only if the ion both loses a metal and gains one. Changing places with an O was hardly searched. A hop may only cross the void that it's in, and leaving that can take several times as much, so the lowest doesn't show how mobile it is. Its hops were aimed at places between the film's atoms. Most leave its own site vacant, though an O may move in. Those by way of a second vacancy, which may be far lower, weren't searched. A hop's barrier is r²SCAN's highest saddle over the start, with no zero-point energy or correction for images. Where it has several, those within 0.1 eV of that one were tested too, and some lower ones, as where its prefactor is large. Its rate adds the waiting time over any of them that lengthens the wait by a quarter or more in some method. An untested one may still be the slowest. A rate is along that one way, and counts no time in any minimum but the start. A hop's end may fall further. A single hop may be undone, so these aren't the activation energies of diffusion. Climbing-image nudged elastic bands (NEBs) ran towards the likeliest neighbouring minima. A saddle was sought at each hump, and any that converged was relaxed down both sides, until saddles, or NEBs with no hump, joined the two ends, or a few rounds had run. The lowest hops found are given, with each sort of end in turn. Rates are from harmonic transition-state theory with quantum modes and no thermal expansion, times Skodje and Truhlar's tunnelling factor for a parabolic barrier. A prefactor is one saddle's rate divided by exp(−barrier/kT), so it includes the zero-point energy, which the barrier leaves out. Every method's rate has r²SCAN's prefactor, in which any other mode within 15 cm⁻¹ of zero counts as 15. The modes are the whole cell's, at the lower cutoff. Structures and charges are r²SCAN's. A way that was still unjoined after a few rounds of NEBs was dropped, unless those put it under every joined hop, in which case more were run. In, Ga and Zn count as bonded to O, F or N within 2.65, 2.35 and 2.5 Å, and to Cl within 0.35 more. Two anions are bonded within 2.1 Å, or 2.3 with Cl. A metal's count of O leaves out an added O₂. Its bond to O is broken or made if it passes that length by 0.15 Å on both sides.", "film's_making": "The film is modelled by 7 cubic, periodic and stoichiometric cells of 174 atoms, with no surface and no hydrogen of their own. A learned potential cooled each from a melt, at 10 K/ps from 1,900 to 700 K, at no pressure. 1 more of this film's cells was dropped for beginning to crystallise. r²SCAN relaxed the cells to zero pressure, though a cube keeps a shear stress of about 1 GPa, and aged them: it put a vacancy (neutral, and +2) or a proton at each O, or a hydride beside each metal atom, relaxed, undid that and relaxed again, and kept any form that was over 0.04 eV lower with no O–O or metal–metal bond. A wider search can still find lower ones. A sputtered or ALD film isn't made so, and its structure may differ.", "known_errors": "At 14 sites of seven such defects in two compositions, r²SCAN's search was repeated with about twice the starts and paths. Two, of F and Cl in an O's place, found lower starts and hadn't ended. Of the others' 14 lowest barriers, eight stayed within 0.05 eV, and six fell, by 3 to 23%, so a lower hop is often missed. Converged again in cells four times as large, in r²SCAN at the lower cutoff, 13 barriers moved by 0.06 eV (root mean square; 4% of their mean), and one of them by about 20%. Another, which moves 26 atoms, didn't converge there. At the same structures, 94 r²SCAN barriers, none of them O₂'s, differed in VASP by 0.05 eV (root mean square; 4% of their mean), and the oxide ion's by 9%. Against the RPA at the same structures, 131 barriers of F, Cl, N₂ and the oxide ion differed by 8% in r²SCAN, 4% in HSE06, 5% in DD-PBE0 and 14% in HISS (root mean squares, over their mean of 1.3 eV). These defects' prefactors weren't tested, and nor was the harmonic approximation.", "lab_check": "We know of no measured barrier or rate that is surely this defect's, so these values are unchecked.", "cell": {"atoms": "In48 Ga12 Zn12 O102", "side_Å": 13.05, "film's_density_g/cm³": 6.37}, "site": "cell 4, site 133 (In3Zn), an O that was chosen at random, apart from its cell's others", "charges": [{"charge": "+1", "start": {"it_is": "a fluoride ion", "its_anions": [{"atom": "F", "its_metals_(and_how_many_O_each_has)": "In at 2.18 Å (5 O), In at 2.18 Å (5 O), In at 2.20 Å (5 O)", "Bader_charge_e": -0.79}]}, "search": "18 relaxations at neighbouring places, 20 NEBs and 19 saddles, some of which may be the same", "hops": [{"hop": "F changes places with an O", "its_move_Å": 2.95, "its_metals": {"kept": "In", "lost": "In2", "gained": "In"}, "from_its_site_at_the_start_and_the_end_Å": [0.2, 3.0], "an_O_ends_within_1_Å_of_where_it_was": true, "saddles_on_the_way": 2, "film's_change": {"furthest_move": "F by 2.95 Å", "move_over_0.5_Å": "1 F, 1 O, 1 Zn and 1 In", "bonds_broken": "4 In–O and 2 Zn–O", "bonds_made": "3 In–O and 1 Zn–O"}, "saddle": {"its_unstable_mode_moves_most": "F", "its_anions": [{"atom": "F", "its_metals_(and_how_many_O_each_has)": "In at 2.23 Å (6 O), In at 2.33 Å (5 O)", "Bader_charge_e": -0.81}], "atoms_within_3.5_Å_of_the_moving_F_xyz": "F 0.00 0.00 0.00; In -0.08 0.47 -2.18; In 0.41 -0.34 2.26; O -2.00 0.94 -0.88; O 1.22 -1.96 0.94; O 2.15 0.33 -1.31; O 1.99 0.87 1.44; Zn 1.60 2.08 -0.26; Ga 2.53 -0.78 0.20; O -1.43 -1.35 1.81; In -2.59 -0.88 0.01; O 0.03 3.05 0.63; O 0.39 2.53 -1.96; O 0.00 -1.55 -2.86; O -1.98 -2.77 -0.74; In -0.53 -3.28 1.05", "imaginary_wavenumber_cm⁻¹": 43}, "end": {"it_is": "a fluoride ion", "its_anions": [{"atom": "F", "its_metals_(and_how_many_O_each_has)": "In at 2.17 Å (5 O), In at 2.20 Å (5 O)", "Bader_charge_e": -0.81}]}, "end_over_the_start_eV": {"r²SCAN": -0.33, "HSE06": -0.47, "DD-PBE0": -0.47, "HISS": -0.57, "HSE06, relaxed": -0.47}, "barrier_eV": {"r²SCAN": 2.28, "HSE06": 2.34, "DD-PBE0": 2.35, "HISS": 2.5, "HSE06, relaxed": 2.34}, "barrier's_range_across_methods": {"eV": 0.21, "percent_of_their_mean": 9}, "zero-point_change_eV": -0.02, "rates": {"100 °C": {"prefactor_THz": 48.0, "log10_of_the_rate_per_second": {"r²SCAN": -17.1, "HSE06": -17.9, "DD-PBE0": -18.1, "HISS": -20.0, "HSE06, relaxed": -17.9}, "range_in_decades": 2.9}, "250 °C": {"prefactor_THz": 50.0, "log10_of_the_rate_per_second": {"r²SCAN": -8.3, "HSE06": -8.8, "DD-PBE0": -8.9, "HISS": -10.3, "HSE06, relaxed": -8.8}, "range_in_decades": 2.1}, "400 °C": {"prefactor_THz": 52.0, "log10_of_the_rate_per_second": {"r²SCAN": -3.4, "HSE06": -3.8, "DD-PBE0": -3.9, "HISS": -5.0, "HSE06, relaxed": -3.8}, "range_in_decades": 1.6}}}], "barriers_of_the_other_hops_that_were_found,_in_r²SCAN_at_the_lower_cutoff_eV": [3.34], "notes": ["r²SCAN's search also met a minimum 0.39 eV under the start, with the defect 2.9 Å away and 4 of the atoms moved by over 0.5 Å."]}], "note_on_the_runs": "A run of rough relaxations has up to four, with the time of all and the steps of the longest.", "run_times": ["rough r²SCAN relaxations of a search, in our DFT code, 5 runs (174 atoms): 841 to 1,747 s each on 4 vCPUs (Intel Xeon).", "rough r²SCAN bands, with their saddles and descents, in our DFT code, 20 runs (174 atoms): 301 to 5,367 s each on 4 vCPUs (AMD EPYC, Intel Xeon).", "r²SCAN saddle search and single point, in our DFT code (174 atoms): 1,164 s on 8 vCPUs (Intel Xeon).", "single points in HSE06, DD-PBE0, HISS, with the search for lower states, in our DFT code, 2 runs (174 atoms): 804 to 861 s each on 16 vCPUs (AMD EPYC).", "HSE06 saddle search and single point, in our DFT code (174 atoms): 1,169 s on 16 vCPUs (Intel Xeon).", "r²SCAN relaxation and single point, in our DFT code (174 atoms): 259 s on 8 vCPUs (AMD EPYC).", "HSE06 relaxation and single point, in our DFT code (174 atoms): 27 s on one H100.", "the whole cell's rough r²SCAN force constants, by finite differences, in our DFT code, 2 runs (174 atoms): 223 to 252 s each on one H100."]}